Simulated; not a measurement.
{"material": "amorphous Si₉₃Ta₇ oxide", "family": "silicate, aluminate and oxynitride glasses", "design": {"Al": 0, "Mg": 0, "Sr": 0, "La": 0, "Y": 0, "Sc": 0, "Ta": 7, "Ti": 0, "nitrogen": 0}, "nominal_atomic_percent": {"Si": 30.64, "Ta": 2.31, "O": 67.05}, "method": "One small cell of this glass, which a learned potential quenched from the melt. r²SCAN in the DFT code relaxed the atoms without spin, in a cell whose volume the potential had set, and HSE06 was run on the result. A gap lies between a cell's highest filled and lowest empty levels at Γ, so tail and defect states count. The formation energy is from the elements' crystals and O₂ and N₂ molecules, with no correction. The quench is many orders of magnitude faster than any real melt's, and the glass has no hydrogen or pores, so a deposited film may be denser or lighter. This composition may crystallise or unmix when it is really melted.", "check_against_measurements": "None of these values has been checked against measurements.", "atoms_in_the_cell": {"O": 55, "Si": 25, "Ta": 2}, "shows_crystalline_order": false, "formation_energy_ev_per_atom": -2.909, "r2scan_gap_ev": 4.903, "hse06_gap_ev": 6.065, "relaxation": {"converged": true, "steps": 7, "energy_change_ev": -0.122, "largest_force_left_ev_per_angstrom": 0.026}, "structure_from_the_learned_potential": {"cubic_cell_side_angstrom": 10.783, "positions_angstrom": {"O": [[8.523, 1.473, 3.775], [9.699, 1.236, 8.116], [6.478, 2.963, 2.686], [0.476, 3.286, 7.834], [4.762, 6.132, 8.588], [10.106, 9.394, 7.363], [8.644, 7.773, 3.044], [3.346, 0.347, 5.358], [3.627, 9.692, 3.179], [7.437, 6.036, 8.595], [1.71, 9.667, 1.381], [4.58, 1.368, 3.211], [3.138, 9.98, 7.934], [4.144, 3.656, 1.792], [2.001, 2.648, 0.7], [6.52, 8.406, 4.632], [6.325, 8.03, 1.957], [2.053, 1.001, 2.983], [9.191, 6.156, 4.996], [8.969, 3.065, 1.752], [10.506, 8.307, 4.811], [6.243, 7.984, 7.355], [10.521, 1.007, 0.974], [2.763, 1.64, 8.242], [2.0, 5.225, 1.039], [4.193, 8.777, 5.917], [2.878, 0.391, 10.485], [3.758, 3.92, 7.41], [4.205, 8.843, 0.74], [6.779, 0.628, 8.594], [5.092, 1.756, 6.857], [1.211, 4.776, 5.839], [8.038, 1.387, 0.017], [9.956, 0.024, 5.3], [6.285, 10.314, 6.255], [0.202, 6.476, 2.876], [6.547, 10.07, 0.153], [6.058, 3.868, 8.551], [10.035, 2.966, 10.124], [7.147, 4.918, 6.264], [6.828, 6.027, 3.783], [3.742, 4.153, 10.051], [3.973, 6.235, 5.698], [10.342, 2.535, 5.527], [2.334, 2.605, 5.929], [7.816, 1.585, 6.263], [2.386, 5.141, 3.525], [8.892, 10.046, 9.572], [8.347, 3.944, 4.158], [6.137, 7.738, 10.073], [1.519, 9.513, 5.977], [8.657, 3.695, 8.044], [2.616, 7.416, 2.313], [0.827, 10.626, 9.132], [4.495, 3.633, 4.453]], "Si": [[10.087, 10.495, 8.559], [4.569, 4.536, 8.72], [9.888, 7.148, 3.897], [9.138, 1.422, 5.282], [5.806, 8.679, 0.558], [3.393, 0.419, 3.725], [3.573, 2.305, 7.035], [6.136, 7.025, 8.642], [8.03, 2.843, 3.053], [9.895, 2.807, 8.536], [5.801, 8.803, 6.026], [7.043, 7.59, 3.334], [4.904, 2.955, 3.039], [6.505, 0.923, 7.005], [2.418, 0.231, 8.96], [9.38, 2.104, 0.541], [3.05, 9.809, 6.303], [7.828, 5.282, 4.841], [7.527, 0.112, 9.947], [0.809, 3.282, 6.248], [2.973, 3.946, 0.699], [1.736, 6.084, 2.415], [3.047, 8.889, 1.881], [10.705, 9.502, 5.843], [7.353, 4.596, 7.848]], "Ta": [[3.115, 4.802, 5.225], [1.601, 0.818, 1.13]]}}, "structure_relaxed_by_dft": {"cubic_cell_side_angstrom": 10.783, "positions_angstrom": {"O": [[8.507, 1.454, 3.764], [9.68, 1.232, 8.14], [6.482, 2.952, 2.621], [0.47, 3.275, 7.838], [4.78, 6.148, 8.605], [10.061, 9.385, 7.378], [8.66, 7.797, 3.081], [3.349, 0.312, 5.317], [3.681, 9.701, 3.121], [7.448, 6.052, 8.594], [1.743, 9.674, 1.381], [4.607, 1.386, 3.235], [3.177, 10.025, 7.913], [4.121, 3.665, 1.82], [2.033, 2.626, 0.686], [6.485, 8.409, 4.609], [6.362, 8.023, 1.936], [2.089, 1.008, 2.948], [9.213, 6.107, 4.961], [8.974, 3.073, 1.765], [10.523, 8.262, 4.857], [6.232, 7.964, 7.311], [10.505, 1.009, 0.987], [2.751, 1.677, 8.302], [1.993, 5.215, 1.045], [4.147, 8.736, 5.893], [2.877, 0.368, 10.481], [3.743, 3.96, 7.427], [4.239, 8.835, 0.709], [6.784, 0.606, 8.591], [5.064, 1.769, 6.895], [1.188, 4.749, 5.811], [8.036, 1.419, 0.0], [9.914, 10.774, 5.288], [6.198, 10.314, 6.254], [0.225, 6.5, 2.874], [6.565, 10.098, 0.181], [6.059, 3.887, 8.542], [10.048, 2.98, 10.136], [7.154, 4.939, 6.266], [6.85, 6.035, 3.78], [3.762, 4.174, 10.069], [3.863, 6.214, 5.77], [10.321, 2.497, 5.548], [2.34, 2.583, 5.962], [7.787, 1.546, 6.259], [2.413, 5.174, 3.533], [8.901, 10.049, 9.598], [8.308, 3.898, 4.185], [6.176, 7.785, 10.038], [1.49, 9.556, 6.019], [8.646, 3.693, 8.051], [2.651, 7.415, 2.28], [0.827, 10.635, 9.1], [4.563, 3.705, 4.438]], "Si": [[10.074, 10.487, 8.563], [4.576, 4.559, 8.732], [9.903, 7.134, 3.903], [9.115, 1.394, 5.276], [5.841, 8.687, 0.545], [3.427, 0.408, 3.695], [3.554, 2.347, 7.093], [6.15, 7.036, 8.625], [8.019, 2.823, 3.048], [9.889, 2.802, 8.544], [5.759, 8.787, 6.001], [7.06, 7.595, 3.328], [4.921, 2.97, 3.045], [6.474, 0.905, 7.015], [2.42, 0.234, 8.957], [9.382, 2.119, 0.544], [3.04, 9.811, 6.295], [7.832, 5.268, 4.835], [7.539, 0.121, 9.955], [0.793, 3.268, 6.252], [2.976, 3.943, 0.707], [1.752, 6.093, 2.411], [3.078, 8.885, 1.844], [10.675, 9.48, 5.869], [7.357, 4.617, 7.848]], "Ta": [[3.105, 4.773, 5.224], [1.59, 0.805, 1.119]]}}, "run_times": ["a learned potential's quench at 7 K/ps in LAMMPS, 4 melts to a run, 4 runs (400 to 401 atoms): 4,148 to 4,281 s each on 4 vCPUs (AMD EPYC).", "a learned potential's quench of 6 small cells in LAMMPS (79 atoms): 179 s on 4 vCPUs (AMD EPYC).", "r²SCAN relaxation, 6 runs (79 to 82 atoms): 23 to 36 s each on 16 vCPUs (AMD EPYC, Intel Xeon).", "r²SCAN single point, 6 runs (79 to 82 atoms): 5 to 17 s each on 16 vCPUs (AMD EPYC, Intel Xeon).", "HSE06 single point, 6 runs (79 to 82 atoms): 15 to 27 s each on 16 vCPUs (AMD EPYC, Intel Xeon)."]}